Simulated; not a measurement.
{"formula": "Cs3LuV2O8", "space_group": "P2_1/m", "property": "orbital make-up of the electronic states", "method": {"name": "r²SCAN, with Löwdin's projections of the states", "program": "our DFT code", "known_error": "In our tests on 61 crystals, our DFT code and VASP agreed within 0.05 eV on a centre and 1 point on a share nine times in ten, but another choice of orbitals often changes a share by 10 to 60% of itself, and typically moves a centre by 0.1 eV, or by 0.3 for an early metal's d and 0.7 for a metal's p."}, "notes": ["Our DFT code projects the states on free atoms' orbitals, made orthogonal by Löwdin's method, and our own script averages over energy, so counts and shares are approximate.", "A shell's centre is the mean energy of the middle 80% of its filled states, over all its element's atoms, and its marks are the means around their 10% and 90% points. Its count includes its share of the bonds, so a formally empty shell has one too.", "What a shell has below the lowest energy that is counted, as in the 2s bands of N, O and F, is left out, so its count can be short.", "Energies are from the valence-band top, and states are counted down to −12 eV, or −17 for Cs 5p. A shell may have gaps between its marks, so its centre is a mean and needn't be a level. Weight in a distant band can pull a mark far out, and the centre too.", "The shares of the highest filled and the lowest empty state are means over any states that are degenerate with them. Those within 0.3 eV can differ, since a flatter band nearby can outweigh that state.", "The rest of the states lies in shells that aren't named, such as most elements' outer s, or in no orbital, as between the atoms. Most metals' empty p shells aren't projected on, so their neighbours' counts and shares take in part of that weight.", "The empty d shell of Cs isn't projected on, so the other atoms' shares take in part of that weight.", "The d shell of Lu is wide enough to take in part of the neighbours' states, so its weight in the filled states can be too high.", "r²SCAN puts Lu's filled 4f levels too high, so their centre is too shallow, and their share of the highest filled states can be too high.", "These states are calculated without spin–orbit coupling, which would split Cs 5p and Lu 4f.", "The remaining notes are on the crystal's structure and ground state.", "In a chromate or an alkali metal's vanadate, the gap in r²SCAN can be too wide, as four were by 15 to 23% in our tests."], "values": {"filled_shells": {"Cs 5p": {"electrons_per_atom": 5.9, "centre_eV": -6.39, "lower_mark_eV": -6.9, "upper_mark_eV": -5.3}, "Lu 5d": {"electrons_per_atom": 1.2, "centre_eV": -2.44, "lower_mark_eV": -4.6, "upper_mark_eV": -0.9}, "Lu 4f": {"electrons_per_atom": 14.0, "centre_eV": -1.5, "lower_mark_eV": -2.0, "upper_mark_eV": -1.0}, "V 3d": {"electrons_per_atom": 3.0, "centre_eV": -2.74, "lower_mark_eV": -3.5, "upper_mark_eV": -1.9}, "O 2p": {"electrons_per_atom": 4.9, "centre_eV": -1.67, "lower_mark_eV": -3.2, "upper_mark_eV": -0.2}}, "shares_within_0.3_eV_of_the_valence_band_top_percent": {"O 2p": 94, "Lu 4f": 4, "the rest": 2}, "shares_within_0.3_eV_of_the_conduction_band_bottom_percent": {"V 3d": 66, "O 2p": 19, "Lu 5d": 10, "the rest": 5}, "shares_of_the_highest_filled_state_percent": {"O 2p": 91, "Lu 4f": 7, "the rest": 2}, "shares_of_the_lowest_empty_state_percent": {"V 3d": 65, "O 2p": 15, "Lu 5d": 13, "the rest": 6}}, "structure": {"cell": {"a": 8.35, "b": 6.029, "c": 10.439, "beta": 90.35}, "sites": [["Cs", "2e", 0.0049, 0.25, 0.2365], ["Cs", "2e", 0.2569, 0.25, 0.5821], ["Cs", "2e", 0.731, 0.25, 0.9139], ["Lu", "2e", 0.5115, 0.25, 0.2514], ["V", "2e", 0.2819, 0.25, 0.9203], ["V", "2e", 0.7104, 0.25, 0.5865], ["O", "2e", 0.0836, 0.25, 0.9326], ["O", "2e", 0.3603, 0.25, 0.0748], ["O", "2e", 0.6692, 0.25, 0.4234], ["O", "2e", 0.9077, 0.25, 0.6084], ["O", "4f", 0.3392, 0.0133, 0.838], ["O", "4f", 0.3654, 0.5133, 0.3414]], "relaxed_in": "r²SCAN", "starting_structure": "a guess, made by putting other elements into another crystal's structure, and relaxing or resizing it with learned potentials"}, "ground_state": {"method": "r²SCAN", "program": "our DFT code", "energy_above_hull_meV_per_atom": 0, "magnetic_order": "none"}, "notes_on_the_results": {"notes": ["The highest energy at which Cs 5p holds most of the states is −5.95 eV, and the next band begins 2.30 eV above that."]}, "run_times": {"this_property": ["Our DFT code, r²SCAN single point with density of states (28 atoms, 36 k-points, 378-point k-mesh for the density of states): 1.9 min on 16 vCPUs (Intel Xeon)."]}}